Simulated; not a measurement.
{"reaction": "Rh(CH2CHCH2)3 + SiH2Cl2 → RhH(CH2CHCH2)2 + SiHCl2CH2CHCH2", "what": "Exchange of ligands in the gas: CH2CHCH2 on Rh changes places with H on the Si of SiH2Cl2.", "abbreviations": {"CH2CHCH2": "allyl"}, "about": "One reaction of two uncharged molecules in the gas. The first is a precursor for atomic layer or chemical vapour deposition, a fragment of one or the product of its earlier exchanges, and the other a co-reactant, etchant, by-product or radical that it may meet. Such reactions run where doses overlap, and are only analogues of those on a surface. The reaction was listed by rule, so the same pair may react faster in another way, and its molecules may never have been made. Each is taken as a monomer, though some, such as BH3 and many of Al's, dimerise. Formulas show which atoms are joined, and no multiple bonds.", "method": {"program": "PySCF 2.15.1, in Gaussian basis sets with density fitting. Elements beyond Kr have scalar-relativistic core potentials, and lighter ones no relativity.", "search": "The learned potential OrbMol-v2 searched each molecule's shapes, conformers and spins. It sought the path from random guesses with the bonds half made, and by drawing the free molecules together, and followed each saddle down on both sides. Isomers of one complex are taken to interconvert freely.", "structures": "The lowest few forms of each molecule and the lowest path's saddles were relaxed in ωB97X-D3(BJ), in def2-TZVP with def2-SVP on C and H. So were that path's intermediates, and the reactants' complex and the deepest one where the potential binds them by over 34 kJ/mol, in one whole spin. That functional also gave the harmonic vibrations (by finite differences), the dipoles, the Mayer bond orders and the Hirshfeld charges, whose free atoms are spherical, spin-restricted Hartree–Fock ones.", "energies": "Single points on those structures in def2-TZVPD, with no counterpoise correction. ωB97M-V is the main method, and each molecule has the spin that is lowest in it. Open shells are unrestricted, and so is a singlet saddle, pair's complex or molecule with a partly filled d shell, where ωB97X-D3(BJ) finds that lower. Those states were tested for stability only in that functional, from which the others start. The d⁰ molecules of Cr, Ru and Os were tested too, unless a doubt says otherwise, but are taken as open shells only where all four functionals prefer that by 8 kJ/mol or more, since exact exchange favours it. Other singlet molecules are restricted and untested. r²SCAN has no exact exchange, and usually puts barriers too low. Spin–orbit coupling is left out, but for the levels of free O, OH and halogen atoms, which are from separate first-order PBE0 runs in our DFT code.", "thermal_terms": "Ideal gases at 1 bar, of rigid rotors with unscaled harmonic vibrations, each in one conformer. The entropy of modes under about 100 cm⁻¹ is damped by Grimme's formula. All the methods share these terms.", "rates": "Transition-state theory from the free reactants over each saddle, with Eckart's tunnelling. That is in series with their meeting, as hard spheres 5 Å across, and with the products' parting, by detailed balance with such a meeting (or for a single product, with its falling apart at kT/h). They're forward rates, in the limit of high pressure, with any complex in a steady state. An error of 10 kJ/mol changes one eightfold at 300 °C. The shared entropies' error can be tenfold too, and isn't in the spread."}, "known_errors": ["Against measurements on small molecules, ωB97M-V missed three of our five marks. Its reaction enthalpies are off by 7 kJ/mol on average (8%) in 27 cases with no transition metal, which passed, and by 20 (24%) in 14 with one, which missed. Its 16 rates of abstraction are off threefold on average, which passed. Its 12 other rates are off twentyfold, and their changes between like cases by 106%, which missed. The worst are its only two of transition metals: Ti(NMe2)4 with NH3 is ten million times too slow, for no known reason, and Fe(CO)4 with H2, which changes spin, 20,000 times too fast. Its 20 activation energies are off by 7 kJ/mol (42%), which missed. In that order CCSD(T), which lacks that Ti case, is off by 6%, 16%, elevenfold, eightfold and 21%. Four more cases have no calculated rate. Nearly all the rates are of silanes and germanes, and none is of Mo, W, Ru, Rh or Ir, nor of an exchange between centres, a silylation, an addition to an oxo or a transfer of O.", "In 47 random cases with a rate, most of them small, a separate search from other random starts gave one over ten times higher in 1 (2%), by 300,000 times, and over ten times lower in 2.", "DFT refines only the potential's lowest saddle for a stage, unless that fails. "], "molecules": {"Rh(CH2CHCH2)3": {"spin": "singlet", "reacting_bonds": ["Rh–C 2.13 Å, order 0.49; summed over that group's 3 donor atoms, 1.77"], "charges_e": ["Rh +0.39"], "dipole_D": 0.42, "symmetry_number": 1}, "SiH2Cl2": {"spin": "singlet", "reacting_bonds": ["Si–H 1.47 Å, order 0.94"], "charges_e": ["Si +0.35"], "dipole_D": 1.23, "symmetry_number": 2}, "RhH(CH2CHCH2)2": {"spin": "singlet", "reacting_bonds": ["Rh–H 1.52 Å, order 0.86"], "charges_e": ["Rh +0.29"], "dipole_D": 0.35, "symmetry_number": 1}, "SiHCl2CH2CHCH2": {"spin": "singlet", "reacting_bonds": ["Si–C 1.86 Å, order 1.08"], "charges_e": ["Si +0.36"], "dipole_D": 1.85, "symmetry_number": 1}}, "reaction_enthalpy_at_298_K_kJ_mol": {"ωB97M-V": 5.3, "PW6B95-D3(BJ)": 9.2, "PBE0-D3(BJ)": 3.5, "r²SCAN-D4": 9.7, "range": "6.2 kJ/mol, of values near zero", "signs": "agree"}, "of_which_zero_point_kJ_mol": -5.4, "reaction_entropy_at_298_K_J_mol_K": 36.7, "ωB97M-V_reaction_free_energy_at_1_bar_kJ_mol": {"100 °C": -7.8, "200 °C": -10.5, "300 °C": -13.2, "400 °C": -15.7}, "paths": [{"whole_spin": "singlet", "tries": 256, "path": "The lowest found. A lower one may exist.", "stages": [{"saddle_between": "the reactants' complex and the products' complex, by descents on the potential, whose saddle is like this one", "imaginary_mode_cm-1": "146i", "enthalpy_over_the_free_reactants_at_298_K_kJ_mol": {"ωB97M-V": 73.6, "PW6B95-D3(BJ)": 70.2, "PBE0-D3(BJ)": 63.9, "r²SCAN-D4": 74.5, "range": "10.6 kJ/mol, 15% of their mean size", "signs": "agree"}, "of_which_zero_point_kJ_mol": 4.8, "entropy_at_298_K_J_mol_K": -178.4, "parting": ["Rh–C 2.35 Å, order 0.36", "Si–H 1.78 Å, order 0.37"], "forming": ["Rh–H 1.59 Å, order 0.52", "Si–C 2.12 Å, order 0.64"], "other_bonds_between_the_two": ["Rh–Si 2.45 Å, order 0.47"], "charge_on_the_first_reactants_atoms_e": 0.24, "structure_Å": "Rh 0.00 0.00 0.00; C -1.78 1.13 0.17; H -2.12 1.67 -0.72; H -2.55 0.51 0.64; C -0.78 1.74 0.99; H -0.29 2.66 0.66; C -0.20 0.99 2.01; H -0.78 0.25 2.57; H 0.70 1.37 2.50; C -0.81 -1.19 -1.63; H -0.22 -1.26 -2.55; H -1.82 -0.81 -1.76; C -0.50 -2.05 -0.55; H 0.40 -2.68 -0.64; C -1.06 -1.85 0.72; H -0.67 -2.43 1.56; H -2.10 -1.53 0.82; C 4.45 -0.35 1.37; H 4.93 -0.90 0.55; H 5.10 0.12 2.11; C 3.12 -0.23 1.45; H 2.69 0.35 2.27; C 2.14 -0.84 0.50; H 2.61 -1.57 -0.17; H 1.41 -1.39 1.11; Cl 2.43 2.62 -0.21; Si 2.14 0.69 -0.98; H 3.56 0.31 -1.13; H 0.42 1.14 -1.03; Cl 1.80 0.71 -3.06"}], "lowest_complexes_found": [{"what": "the products' complex", "enthalpy_over_the_free_reactants_at_298_K_kJ_mol": {"ωB97M-V": -64.2, "PW6B95-D3(BJ)": -56.3, "PBE0-D3(BJ)": -71.7, "r²SCAN-D4": -59.8, "range": "15.4 kJ/mol, 24% of their mean size", "signs": "agree"}, "entropy_at_298_K_J_mol_K": -164.2, "parting": ["Rh–C 3.65 Å, order 0.00; summed over that group's 3 donor atoms, 0.02", "Si–H 1.89 Å, order 0.37"], "forming": ["Rh–H 1.61 Å, order 0.55", "Si–C 1.88 Å, order 1.07"], "other_bonds_between_the_two": ["Rh–Si 2.33 Å, order 0.62", "Rh–H 1.61 Å, order 0.50"], "charge_on_the_first_reactants_atoms_e": 0.16}]}], "rates": {"°C": [100, 200, 300, 400], "log10_rate_constant_cm3_per_molecule_and_s": {"ωB97M-V": [-26.1, -23.9, -22.4, -21.3], "PW6B95-D3(BJ)": [-25.7, -23.5, -22.1, -21.1], "PBE0-D3(BJ)": [-24.8, -22.8, -21.5, -20.6], "r²SCAN-D4": [-26.3, -24.0, -22.5, -21.4], "range": [1.5, 1.2, 1.0, 0.8]}, "ωB97M-V_log10_chance_per_collision": [-16.6, -14.4, -12.9, -11.9], "ωB97M-V_limited_at_300_°C_by": "a saddle", "ωB97M-V_tunnelling_factor_at_the_highest_saddle": [1.0, 1.0, 1.0, 1.0]}, "doubts": ["Some of these results are doubtful; see the notes after them."], "notes_on_the_results": {"doubts": ["On the potential the singlet saddle's descent towards the reactants stops in a strained form, about 50 kJ/mol over them. The way between the two wasn't sought, so the barrier may be higher."]}, "run_times": ["search over shapes, conformers and spins, with the learned potential OrbMol-v2 (25 atoms): 241 s on 16 vCPUs (AMD EPYC).", "ωB97X-D3(BJ) relaxations and vibrations, and single points in four functionals, in PySCF, 3 runs (12 to 25 atoms): 404 to 2,402 s each on 8 vCPUs (AMD EPYC).", "search over shapes, conformers and spins, with the learned potential OrbMol-v2, 3 runs (5 to 18 atoms): 13 to 71 s each on 4 vCPUs (Intel Xeon).", "ωB97X-D3(BJ) relaxations and vibrations, and single points in four functionals, in PySCF (5 atoms): 66 s on 4 vCPUs (AMD EPYC).", "search for a reaction's path, with the learned potential OrbMol-v2, 2 runs (30 atoms): 2,387 to 2,781 s each on 16 vCPUs (AMD EPYC).", "ωB97X-D3(BJ) saddle search and vibrations, and single points in four functionals, in PySCF (30 atoms): 5,092 s on 16 vCPUs (AMD EPYC).", "ωB97X-D3(BJ) relaxation of a complex, its vibrations, and single points in four functionals, in PySCF (30 atoms): 5,123 s on 16 vCPUs (AMD EPYC)."]}